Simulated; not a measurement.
{"material": "I4/mmm Sr₄P₂O(001) on Pa-3 MgTe₂(100)", "family": "junctions of semiconductors and insulators", "design": {"substrate": "MgTe2", "film": "Sr4P2O", "fit": 1}, "method": "One abrupt interface between two stoichiometric slabs in vacuum, at 0 K, with the film strained to the substrate. Indices are on the axes of each space group's standard setting. Each crystal was relaxed beforehand in r²SCAN+rVV10 in VASP. The learned potential PET-MAD ranked its faces and endings, and with D3 chose the arrangement, and but for magnetic metals and some other magnets set the film's thinning and inner displacements and each slab's far face, which DFT holds as they are. r²SCAN+rVV10 in our DFT code (PAW, 480 eV, dipole correction) relaxed up to 6 Å on each side of the interface, and the same atoms of each slab alone, for up to three pairs of endings. The values are those of the pair with the highest work of separation less the cost of its two cuts, which is the potential's less what the bare slabs gain in DFT. Band edges are those of the unstrained bulk crystals in HSE06, plus any spin–orbit shift from r²SCAN in VASP, lined up by the atoms' potentials in each slab's middle, and followed to the interface along any field there.", "check_against_measurements": {"summary": "The valence offsets were compared with published measurements on 103 pairs, whatever face was measured, and the conduction offsets on 40, many of them derived from measured gaps. They were 0.91 and 0.93 eV off (root mean square). Half of the valence offsets were within 0.38 eV, but 19 missed by over 1 eV, and the worst by 3.9 eV. Sorted afterwards, those with a face that is said to be made neutral by a partly filled plane, or with a warning of a field, did no better than predicting no change, and those with a gap of over 6 eV were about 1.2 eV off. The work and the dipole are unchecked. About a fifth of the library was added after this comparison: most of its magnets, ordered alloys and semimetals, every crystal of over 24 atoms, and those with Pr, Nd or a noble gas.", "properties": {"valence offset": {"bar": "missed, with a mean error in a change of 0.92 eV, against a bar of 0.35 and 1.76 for predicting no change", "least_change_taken_as_resolved": "0.95 eV"}, "conduction offset": {"bar": "missed, with a mean error in a change of 0.70 eV, against a bar of 0.35 and 1.42 for predicting no change", "least_change_taken_as_resolved": "0.95 eV"}}}, "known_limit": "Our DFT code often warns that a k-mesh, which is shifted off Γ, lacks the crystal's symmetry. For 107 bulk crystals with that warning, the HSE06 gaps were within 0.1 eV of VASP's. Its effect on the slabs is untested.", "warnings": ["Nothing tests how far the two crystals would react in time, or whether this interface could be grown. Other faces, endings or oxygen contents can give very different values."], "caution": "Some of these results are doubtful; see the notes after them.", "substrate": {"formula": "MgTe2", "space_group": "Pa-3", "lattice_lengths_A": [7.043, 7.043, 7.043], "face": "(100)", "cells_in_the_ending": 1, "outer_planes_before_relaxing": "Te₂, Mg₂ at 0.8 Å, Te₂ at 1.6 Å", "on_the_relaxed_bare_face": "each element's outermost atom lies at a depth of 0.0 Å for Te and 1.1 Å for Mg", "hse06_gap_eV": 1.74, "r2scan_rvv10_gap_without_spin_orbit_coupling_eV": 1.33, "spin_orbit_coupling_included": true, "bare_ionisation_energy_eV": 5.51, "bare_electron_affinity_eV": 3.77}, "film": {"formula": "Sr4P2O", "space_group": "I4/mmm", "lattice_lengths_A": [4.796, 4.796, 15.947], "face": "(001)", "cells_in_the_ending": 1, "outer_planes_before_relaxing": "Sr, P at 0.6 Å, Sr₂O at 2.8 Å", "on_the_relaxed_bare_face": "each element's outermost atom lies at a depth of 0.0 Å for Sr, 0.5 Å for P and 2.5 Å for O", "note": "The lattice lengths are the unstrained crystal's, and the bare levels the strained film's.", "hse06_gap_eV": 1.91, "r2scan_rvv10_gap_without_spin_orbit_coupling_eV": 1.52, "spin_orbit_coupling_included": true, "bare_ionisation_energy_eV": 4.01, "bare_electron_affinity_eV": 2.1}, "fit": "2 cells of Sr₄P₂O(001) on 1 of MgTe₂(100), with [110] along [010], in 49.6 Å² and 84 atoms; the film is strained by +3.8% and +3.8% in the plane and −1.7% along its normal", "values": {"valence_offset_eV": 0.39, "conduction_offset_eV": 0.55, "work_of_separation_J_per_m2": 1.49, "shortest_distance_across_A": 2.52, "interface_dipole_eV": -1.12, "alignment": "staggered (type II), with the lower conduction edge in MgTe₂ and the higher valence edge in Sr₄P₂O"}, "standard_errors": {}, "definitions": {"valence_offset_eV": "The film's valence edge less the substrate's.", "conduction_offset_eV": "The film's conduction edge less the substrate's.", "work_of_separation_J_per_m2": "The energy to part the interface into two relaxed slabs, with the film still strained.", "shortest_distance_across_A": "The shortest distance between an atom of the substrate and one of the film.", "interface_dipole_eV": "How far joining raises the film's levels against the substrate's, from where a common vacuum level puts them."}, "search": ["the learned potential PET-MAD, with D3's dispersion, relaxed 32 placings, and has a work of separation of 1.63 J/m² for this one", "MgTe₂ ends, before relaxing and in one cell of its face, in Te₂, Mg₂ at 0.8 Å, Te₂ at 1.6 Å", "Sr₄P₂O ends, before relaxing and in one cell of its face, in Sr, P at 0.6 Å, Sr₂O at 2.8 Å"], "other_endings": [], "bonding": "shortest distance across 2.52 Å (P–Te, the film's atom first); contacts within 1.17 times their covalent radii and 0.7 Å of both atoms' shortest: P–Te 4.0 per nm² at 2.52 Å, Sr–Te 4.0 per nm² at 3.23–3.24 Å", "structure": {"cell_A": [[7.043, 0.0, 0.0], [0.0, 7.043, 0.0], [0.0, 0.0, 60.48]], "symbols": "Te Te Mg Mg Te Te Te Te Mg Mg Te Te Te Te Mg Mg Te Te Te Te Mg Mg Te Te Te Te Mg Mg Te Te Te Te Mg Mg Te Te Te Te Mg Mg Te Te Sr P Sr Sr O P Sr Sr P Sr Sr O P Sr Sr P Sr Sr O P Sr Sr P Sr Sr O P Sr Sr P Sr Sr O P Sr Sr P Sr Sr O P Sr", "substrate_atoms": 42, "positions_from_the_learned_potential_A": [[4.35, 6.11, 7.05], [6.22, 2.59, 7.04], [6.91, 7.02, 8.12], [3.66, 3.49, 8.12], [2.73, 0.72, 8.57], [0.8, 4.24, 8.57], [4.34, 4.35, 10.71], [6.22, 0.83, 10.71], [0.04, 3.55, 11.39], [3.48, 0.03, 11.39], [2.72, 2.72, 12.23], [0.8, 6.25, 12.23], [4.32, 6.25, 14.16], [6.25, 2.72, 14.16], [0.0, 0.0, 14.96], [3.52, 3.52, 14.96], [2.72, 0.8, 15.75], [0.8, 4.32, 15.75], [4.32, 4.32, 17.68], [6.25, 0.8, 17.68], [0.0, 3.52, 18.48], [3.52, 0.0, 18.48], [2.72, 2.72, 19.28], [0.8, 6.25, 19.28], [4.32, 6.25, 21.2], [6.25, 2.72, 21.2], [0.0, 0.0, 22.0], [3.52, 3.52, 22.0], [2.72, 0.8, 22.8], [0.8, 4.32, 22.8], [4.32, 4.32, 24.72], [6.25, 0.8, 24.72], [7.0, 3.52, 25.54], [3.56, 0.0, 25.53], [2.71, 2.72, 26.29], [0.82, 6.24, 26.3], [3.9, 6.47, 28.41], [6.67, 2.96, 28.42], [6.54, 0.2, 28.56], [4.02, 3.71, 28.56], [0.5, 6.31, 31.12], [2.98, 2.78, 31.11], [7.01, 3.91, 53.44], [7.01, 0.36, 52.88], [5.25, 2.13, 50.8], [1.73, 2.14, 50.8], [7.02, 3.9, 50.89], [7.01, 0.38, 48.67], [7.01, 3.9, 48.02], [7.01, 0.38, 45.66], [7.01, 3.9, 45.02], [1.73, 2.14, 42.92], [5.25, 2.14, 42.92], [7.01, 0.38, 42.92], [7.01, 3.9, 40.83], [7.01, 0.38, 40.18], [7.01, 3.9, 37.83], [7.01, 0.38, 37.18], [5.27, 2.11, 35.19], [1.8, 2.21, 35.0], [0.01, 3.9, 35.36], [6.72, 0.51, 33.15], [6.55, 3.14, 31.59], [3.49, 0.39, 53.44], [3.49, 3.89, 52.88], [1.73, 5.65, 50.8], [5.25, 5.66, 50.8], [3.49, 0.38, 50.89], [3.49, 3.9, 48.67], [3.49, 0.38, 48.02], [3.49, 3.9, 45.66], [3.49, 0.38, 45.02], [5.25, 5.66, 42.92], [1.73, 5.66, 42.92], [3.49, 3.9, 42.92], [3.49, 0.38, 40.83], [3.49, 3.9, 40.18], [3.49, 0.38, 37.83], [3.49, 3.9, 37.18], [1.66, 5.73, 35.01], [5.24, 5.64, 35.19], [3.46, 0.38, 35.36], [3.79, 4.03, 33.15], [3.97, 6.66, 31.58]], "relaxed_positions_A": [[4.35, 6.11, 7.05], [6.22, 2.59, 7.04], [6.91, 7.02, 8.12], [3.66, 3.49, 8.12], [2.73, 0.72, 8.57], [0.8, 4.24, 8.57], [4.34, 4.35, 10.71], [6.22, 0.83, 10.71], [0.04, 3.55, 11.39], [3.48, 0.03, 11.39], [2.72, 2.72, 12.23], [0.8, 6.25, 12.23], [4.32, 6.25, 14.16], [6.25, 2.72, 14.16], [0.0, 0.0, 14.96], [3.52, 3.52, 14.96], [2.72, 0.8, 15.75], [0.8, 4.32, 15.75], [4.32, 4.32, 17.68], [6.25, 0.8, 17.68], [0.0, 3.52, 18.48], [3.52, 0.0, 18.48], [2.72, 2.72, 19.28], [0.8, 6.25, 19.28], [4.32, 6.25, 21.2], [6.25, 2.72, 21.2], [0.0, 0.0, 22.0], [3.52, 3.52, 22.0], [2.72, 0.8, 22.8], [0.8, 4.32, 22.8], [4.32, 4.32, 24.72], [6.25, 0.8, 24.72], [7.0, 3.51, 25.58], [3.56, -0.01, 25.57], [2.71, 2.72, 26.29], [0.81, 6.24, 26.3], [3.9, 6.47, 28.44], [6.66, 2.95, 28.44], [6.56, 0.19, 28.59], [4.0, 3.71, 28.59], [0.54, 6.3, 31.13], [2.96, 2.78, 31.12], [7.02, 3.9, 53.41], [7.03, 0.35, 52.86], [5.26, 2.12, 50.78], [1.74, 2.12, 50.78], [7.03, 3.89, 50.87], [7.02, 0.37, 48.65], [7.02, 3.89, 48.0], [7.02, 0.37, 45.64], [7.02, 3.89, 45.0], [1.74, 2.13, 42.9], [5.26, 2.13, 42.9], [7.02, 0.37, 42.9], [7.02, 3.89, 40.81], [7.02, 0.37, 40.16], [7.02, 3.89, 37.8], [7.02, 0.37, 37.16], [5.27, 2.12, 35.2], [1.81, 2.2, 35.01], [0.01, 3.89, 35.32], [6.73, 0.5, 33.15], [6.53, 3.17, 31.67], [3.5, 0.38, 53.41], [3.5, 3.87, 52.86], [1.74, 5.64, 50.78], [5.26, 5.65, 50.78], [3.51, 0.36, 50.87], [3.5, 3.89, 48.65], [3.5, 0.37, 48.0], [3.5, 3.89, 45.64], [3.5, 0.37, 45.0], [5.26, 5.65, 42.9], [1.74, 5.65, 42.9], [3.5, 3.89, 42.9], [3.5, 0.37, 40.81], [3.5, 3.89, 40.16], [3.5, 0.37, 37.8], [3.5, 3.89, 37.16], [1.68, 5.72, 35.01], [5.26, 5.64, 35.2], [3.47, 0.37, 35.32], [3.79, 4.02, 33.15], [4.01, 6.69, 31.66]], "largest_force_eV_per_A": 0.013}, "notes_on_the_results": {"warnings": ["The joined cell has rearranged, moving an atom of Te in MgTe₂ by 3.0 Å, and another search could end elsewhere.", "The crystals have begun to react or mix, and the values include that. These atoms have lost at least half of their shortest bonds to their own crystal, and are bonded to the other: 2 Te of MgTe₂ (from Mg to P) and 2 Sr of Sr₄P₂O (from O to Te)."]}, "run_times": ["structure search with the learned potential PET-MAD and D3 (84 atoms): 207 s on 16 vCPUs (AMD EPYC).", "r²SCAN+rVV10 potentials and edges of a bulk crystal in our DFT code, 2 runs (7 to 12 atoms): 6 s each on 16 vCPUs (AMD EPYC).", "HSE06 band edges of a bulk crystal in our DFT code, 2 runs (7 to 12 atoms): 9 to 18 s each on 16 vCPUs (AMD EPYC).", "r²SCAN+rVV10 relaxation of a slab in our DFT code, 3 runs (42 to 84 atoms): 27 to 162 s each on 16 vCPUs (AMD EPYC, Intel Xeon).", "r²SCAN+rVV10 single point of a slab in our DFT code, 3 runs (42 to 84 atoms): 45 to 249 s each on 16 vCPUs (AMD EPYC, Intel Xeon)."]}